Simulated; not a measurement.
{"material": "F-43m ZrCoBi(110) on R-3m NaHF₂(11-20)", "family": "junctions of semiconductors and insulators", "design": {"substrate": "NaHF2", "film": "ZrCoBi", "fit": 1}, "method": "One abrupt interface between two stoichiometric slabs in vacuum, at 0 K, with the film strained to the substrate. Indices are on the axes of each space group's standard setting. Each crystal was relaxed beforehand in r²SCAN+rVV10 in VASP. The learned potential PET-MAD ranked its faces and endings, and with D3 chose the arrangement, and but for magnetic metals and some other magnets set the film's thinning and inner displacements and each slab's far face, which DFT holds as they are. r²SCAN+rVV10 in our DFT code (PAW, 480 eV, dipole correction) relaxed up to 6 Å on each side of the interface, and the same atoms of each slab alone, for up to three pairs of endings. The values are those of the pair with the highest work of separation less the cost of its two cuts, which is the potential's less what the bare slabs gain in DFT. Band edges are those of the unstrained bulk crystals in HSE06, plus any spin–orbit shift from r²SCAN in VASP, lined up by the atoms' potentials in each slab's middle, and followed to the interface along any field there.", "check_against_measurements": {"summary": "The valence offsets were compared with published measurements on 103 pairs, whatever face was measured, and the conduction offsets on 40, many of them derived from measured gaps. They were 0.91 and 0.93 eV off (root mean square). Half of the valence offsets were within 0.38 eV, but 19 missed by over 1 eV, and the worst by 3.9 eV. Sorted afterwards, those with a face that is said to be made neutral by a partly filled plane, or with a warning of a field, did no better than predicting no change, and those with a gap of over 6 eV were about 1.2 eV off. The work and the dipole are unchecked. About a fifth of the library was added after this comparison: most of its magnets, ordered alloys and semimetals, every crystal of over 24 atoms, and those with Pr, Nd or a noble gas.", "properties": {"valence offset": {"bar": "missed, with a mean error in a change of 0.92 eV, against a bar of 0.35 and 1.76 for predicting no change", "least_change_taken_as_resolved": "0.95 eV"}, "conduction offset": {"bar": "missed, with a mean error in a change of 0.70 eV, against a bar of 0.35 and 1.42 for predicting no change", "least_change_taken_as_resolved": "0.95 eV"}}}, "known_limit": "Our DFT code often warns that a k-mesh, which is shifted off Γ, lacks the crystal's symmetry. For 107 bulk crystals with that warning, the HSE06 gaps were within 0.1 eV of VASP's. Its effect on the slabs is untested.", "warnings": ["Nothing tests how far the two crystals would react in time, or whether this interface could be grown. Other faces, endings or oxygen contents can give very different values."], "caution": "Some of these results are doubtful; see the notes after them.", "substrate": {"formula": "NaHF2", "space_group": "R-3m", "lattice_lengths_A": [3.359, 3.359, 13.72], "face": "(11-20)", "cells_in_the_ending": 1, "outer_planes_before_relaxing": "NaHF₂, NaHF₂ at 1.7 Å", "on_the_relaxed_bare_face": "each element's outermost atom lies at a depth of 0.0 Å for H, 0.0 Å for F and 0.1 Å for Na", "hse06_gap_eV": 9.41, "r2scan_rvv10_gap_without_spin_orbit_coupling_eV": 7.84, "spin_orbit_coupling_included": false, "bare_ionisation_energy_eV": 9.72, "bare_electron_affinity_eV": 0.31}, "film": {"formula": "ZrCoBi", "space_group": "F-43m", "lattice_lengths_A": [6.167, 6.167, 6.167], "face": "(110)", "cells_in_the_ending": 1, "outer_planes_before_relaxing": "ZrCoBi, ZrCoBi at 2.2 Å", "on_the_relaxed_bare_face": "each element's outermost atom lies at a depth of 0.0 Å for Bi, 0.5 Å for Co and 0.5 Å for Zr", "note": "The lattice lengths are the unstrained crystal's, and the bare levels the strained film's.", "hse06_gap_eV": 1.3, "r2scan_rvv10_gap_without_spin_orbit_coupling_eV": 1.14, "spin_orbit_coupling_included": true, "bare_ionisation_energy_eV": 4.57, "bare_electron_affinity_eV": 3.27}, "fit": "3 cells of ZrCoBi(110) on 3 of NaHF₂(11-20), with [001] along [2-201], in 79.8 Å² and 231 atoms; the film is strained by +3.0% and −4.0% in the plane and +0.1% along its normal", "values": {"valence_offset_eV": 6.6, "conduction_offset_eV": -1.51, "work_of_separation_J_per_m2": 0.69, "shortest_distance_across_A": 2.07, "interface_dipole_eV": 1.45, "alignment": "straddling (type I), with the lower conduction edge in ZrCoBi and the higher valence edge in ZrCoBi"}, "standard_errors": {}, "definitions": {"valence_offset_eV": "The film's valence edge less the substrate's.", "conduction_offset_eV": "The film's conduction edge less the substrate's.", "work_of_separation_J_per_m2": "The energy to part the interface into two relaxed slabs, with the film still strained.", "shortest_distance_across_A": "The shortest distance between an atom of the substrate and one of the film.", "interface_dipole_eV": "How far joining raises the film's levels against the substrate's, from where a common vacuum level puts them."}, "search": ["the learned potential PET-MAD, with D3's dispersion, relaxed 32 placings, and has a work of separation of 0.85 J/m² for this one", "NaHF₂ ends, before relaxing and in one cell of its face, in NaHF₂, NaHF₂ at 1.7 Å", "ZrCoBi ends, before relaxing and in one cell of its face, in ZrCoBi, ZrCoBi at 2.2 Å"], "other_endings": [], "bonding": "shortest distance across 2.07 Å (Zr–F, the film's atom first); contacts within 1.17 times their covalent radii and 0.7 Å of both atoms' shortest: Zr–F 3.8 per nm² at 2.07–2.19 Å, Co–Na 2.5 per nm² at 2.89–3.14 Å, Bi–Na 3.8 per nm² at 3.18–3.51 Å", "structure": {"cell_A": [[2.696, 5.356, 0.0], [-12.207, 5.356, 0.0], [0.0, 0.0, 56.0]], "symbols": "Na H F F Na H F F Na H F F Na H F F Na H F F Na H F F Na H F F Na H F F Na H F F Na H F F Na H F F Na H F F Na H F F Na H F F Na H F F Na H F F Na H F F Na H F F Na H F F Na H F F Na H F F Na H F F Na H F F Na H F F Na H F F Na H F F Na H F F Na H F F Na H F F Na H F F Na H F F Na H F F Na H F F Zr Co Bi Zr Co Bi Zr Co Bi Zr Co Bi Zr Co Bi Zr Co Bi Zr Co Bi Zr Co Bi Zr Co Bi Zr Co Bi Zr Co Bi Zr Co Bi Zr Co Bi Zr Co Bi Zr Co Bi Zr Co Bi Zr Co Bi Zr Co Bi Zr Co Bi Zr Co Bi Zr Co Bi Zr Co Bi Zr Co Bi Zr Co Bi Zr Co Bi Zr Co Bi Zr Co Bi Zr Co Bi Zr Co Bi Zr Co Bi Zr Co Bi Zr Co Bi Zr Co Bi", "substrate_atoms": 132, "positions_from_the_learned_potential_A": [[-7.23, 5.36, 7.3], [-5.88, 8.04, 7.18], [-4.9, 8.59, 7.2], [-6.87, 7.49, 7.19], [-8.37, 8.04, 8.82], [-4.75, 5.36, 8.94], [-3.71, 5.81, 8.92], [-10.76, 4.91, 8.93], [-7.24, 5.36, 10.63], [-5.89, 8.04, 10.58], [-4.84, 8.46, 10.58], [-6.94, 7.61, 10.58], [-8.37, 8.03, 12.31], [-4.76, 5.36, 12.31], [-3.71, 5.8, 12.31], [-10.77, 4.91, 12.31], [-7.24, 5.36, 13.99], [-5.89, 8.03, 13.99], [-4.85, 8.48, 13.99], [-6.94, 7.59, 13.99], [-8.37, 8.03, 15.67], [-4.76, 5.36, 15.67], [-3.71, 5.8, 15.67], [-10.77, 4.91, 15.67], [-7.24, 5.36, 17.35], [-5.89, 8.03, 17.35], [-4.85, 8.48, 17.35], [-6.94, 7.59, 17.35], [-8.37, 8.03, 19.03], [-4.76, 5.36, 19.03], [-3.71, 5.8, 19.03], [-10.77, 4.91, 19.03], [-7.26, 5.37, 20.69], [-5.82, 8.05, 20.8], [-4.78, 8.49, 20.87], [-6.87, 7.61, 20.71], [-8.31, 8.01, 22.34], [-4.73, 5.61, 22.45], [-3.65, 6.01, 22.55], [-10.79, 4.9, 22.46], [-7.07, 5.65, 24.14], [-6.28, 8.24, 24.79], [-5.96, 3.78, 24.71], [-6.45, 7.91, 23.86], [-12.2, 5.36, 7.3], [-10.85, 8.04, 7.18], [-9.87, 8.59, 7.2], [0.37, 2.13, 7.19], [-1.13, 2.68, 8.82], [-9.72, 5.36, 8.94], [-8.68, 5.81, 8.92], [-0.82, 4.91, 8.93], [-12.21, 5.36, 10.63], [-10.86, 8.04, 10.58], [-9.81, 8.46, 10.58], [0.3, 2.25, 10.58], [-1.14, 2.68, 12.31], [-9.72, 5.36, 12.31], [-8.68, 5.8, 12.31], [-0.83, 4.91, 12.31], [0.0, 0.0, 13.99], [1.35, 2.68, 13.99], [-9.81, 8.48, 13.99], [0.3, 2.23, 13.99], [-1.14, 2.68, 15.67], [-9.72, 5.36, 15.67], [-8.68, 5.8, 15.67], [-0.83, 4.91, 15.67], [0.0, 0.0, 17.35], [1.35, 2.68, 17.35], [-9.81, 8.48, 17.35], [0.3, 2.23, 17.35], [-1.14, 2.68, 19.03], [-9.72, 5.36, 19.03], [-8.68, 5.8, 19.03], [-0.83, 4.91, 19.03], [-9.51, 10.68, 20.68], [-10.84, 8.0, 20.75], [-9.8, 8.44, 20.73], [0.32, 2.2, 20.77], [-1.11, 2.54, 22.42], [-9.75, 5.33, 22.53], [-8.68, 5.77, 22.57], [-0.88, 4.76, 22.6], [2.46, 4.98, 24.1], [-10.4, 7.33, 24.21], [-10.33, 8.12, 23.62], [-10.56, 6.13, 24.92], [-2.27, 5.36, 7.3], [-3.61, 2.68, 7.18], [-2.63, 3.24, 7.2], [-4.6, 2.13, 7.19], [-6.1, 2.68, 8.82], [0.21, 5.36, 8.94], [1.25, 5.81, 8.92], [-5.79, 4.91, 8.93], [-2.27, 5.36, 10.63], [-3.62, 2.68, 10.58], [-2.57, 3.11, 10.58], [-4.67, 2.25, 10.58], [-6.1, 2.68, 12.31], [0.21, 5.36, 12.31], [1.26, 5.8, 12.31], [-5.8, 4.91, 12.31], [-2.27, 5.36, 13.99], [-3.62, 2.68, 13.99], [-2.57, 3.12, 13.99], [-4.67, 2.23, 13.99], [-6.1, 2.68, 15.67], [0.21, 5.36, 15.67], [1.26, 5.8, 15.67], [-5.8, 4.91, 15.67], [-2.27, 5.36, 17.35], [-3.62, 2.68, 17.35], [-2.57, 3.12, 17.35], [-4.67, 2.23, 17.35], [-6.1, 2.68, 19.03], [0.21, 5.36, 19.03], [1.26, 5.8, 19.03], [-5.8, 4.91, 19.03], [-2.28, 5.38, 20.74], [-3.6, 2.69, 20.76], [-2.54, 3.13, 20.8], [-4.63, 2.26, 20.74], [-5.9, 2.9, 22.5], [0.15, 5.21, 22.49], [1.19, 5.66, 22.4], [-5.75, 5.18, 22.35], [-2.28, 5.54, 24.18], [-3.05, 2.11, 24.15], [-1.74, 2.05, 24.72], [-3.86, 2.18, 23.6], [-9.91, 5.52, 48.41], [2.27, 5.08, 48.39], [-8.53, 8.16, 48.82], [1.62, 3.8, 46.48], [-9.26, 6.86, 46.42], [0.31, 1.11, 46.33], [-9.9, 5.54, 44.2], [2.28, 5.11, 44.21], [-8.53, 8.22, 44.25], [1.62, 3.77, 42.05], [-9.24, 6.89, 42.05], [0.3, 1.08, 42.05], [-9.9, 5.55, 39.87], [2.28, 5.11, 39.87], [-8.53, 8.22, 39.87], [1.62, 3.77, 37.69], [-9.24, 6.89, 37.69], [0.3, 1.08, 37.69], [-9.9, 5.55, 35.51], [2.28, 5.11, 35.51], [-8.53, 8.22, 35.5], [1.62, 3.77, 33.32], [-9.24, 6.89, 33.32], [0.3, 1.08, 33.32], [-9.9, 5.53, 31.17], [2.28, 5.1, 31.18], [-8.53, 8.21, 31.14], [1.62, 3.79, 28.96], [-9.25, 6.86, 28.98], [0.31, 1.11, 29.03], [-9.96, 5.48, 26.83], [2.24, 5.0, 27.05], [-8.48, 8.14, 26.73], [-1.77, 1.95, 48.41], [-1.79, 6.87, 48.39], [-0.39, 4.59, 48.82], [-2.44, 5.59, 46.48], [-1.12, 3.29, 46.42], [-3.75, 2.9, 46.33], [-1.76, 1.97, 44.2], [-1.79, 6.89, 44.21], [-0.4, 4.65, 44.25], [-2.45, 5.55, 42.05], [-1.1, 3.32, 42.05], [-3.77, 2.87, 42.05], [-1.76, 1.98, 39.87], [-1.79, 6.89, 39.87], [-0.39, 4.65, 39.87], [-2.45, 5.55, 37.69], [-1.1, 3.32, 37.69], [-3.77, 2.87, 37.69], [-1.76, 1.98, 35.51], [-1.79, 6.89, 35.51], [-0.39, 4.65, 35.5], [-2.45, 5.55, 33.32], [-1.1, 3.32, 33.32], [-3.77, 2.87, 33.32], [-1.78, 1.97, 31.16], [-1.79, 6.89, 31.17], [-0.41, 4.64, 31.14], [-2.44, 5.57, 28.92], [-1.13, 3.29, 28.97], [-3.78, 2.9, 28.99], [-1.84, 1.85, 26.84], [-1.79, 6.79, 26.97], [-0.38, 4.52, 26.67], [-5.84, 3.73, 48.41], [-5.86, 8.65, 48.39], [-4.46, 6.38, 48.82], [-6.51, 7.37, 46.48], [-5.19, 5.08, 46.42], [-7.82, 4.68, 46.33], [-5.83, 3.76, 44.2], [-5.86, 8.68, 44.21], [-4.47, 6.43, 44.25], [-6.52, 7.34, 42.05], [-5.17, 5.11, 42.05], [-7.84, 4.65, 42.05], [-5.83, 3.77, 39.87], [-5.86, 8.68, 39.87], [-4.46, 6.44, 39.87], [-6.52, 7.34, 37.69], [-5.17, 5.11, 37.69], [-7.84, 4.65, 37.69], [-5.83, 3.77, 35.51], [-5.86, 8.68, 35.51], [-4.46, 6.44, 35.5], [-6.52, 7.34, 33.32], [-5.17, 5.11, 33.32], [-7.84, 4.65, 33.32], [-5.84, 3.76, 31.16], [-5.86, 8.67, 31.17], [-4.46, 6.43, 31.14], [-6.5, 7.35, 28.93], [-5.19, 5.1, 28.97], [-7.82, 4.67, 29.0], [-5.94, 3.62, 26.73], [-5.85, 8.69, 26.91], [-4.52, 6.34, 26.7]], "relaxed_positions_A": [[-7.23, 5.36, 7.3], [-5.88, 8.04, 7.18], [-4.9, 8.59, 7.2], [-6.87, 7.49, 7.19], [-8.37, 8.04, 8.82], [-4.75, 5.36, 8.94], [-3.71, 5.81, 8.92], [-10.76, 4.91, 8.93], [-7.24, 5.36, 10.63], [-5.89, 8.04, 10.58], [-4.84, 8.46, 10.58], [-6.94, 7.61, 10.58], [-8.37, 8.03, 12.31], [-4.76, 5.36, 12.31], [-3.71, 5.8, 12.31], [-10.77, 4.91, 12.31], [-7.24, 5.36, 13.99], [-5.89, 8.03, 13.99], [-4.85, 8.48, 13.99], [-6.94, 7.59, 13.99], [-8.37, 8.03, 15.67], [-4.76, 5.36, 15.67], [-3.71, 5.8, 15.67], [-10.77, 4.91, 15.67], [-7.24, 5.36, 17.35], [-5.89, 8.03, 17.35], [-4.85, 8.48, 17.35], [-6.94, 7.59, 17.35], [-8.37, 8.03, 19.03], [-4.76, 5.36, 19.03], [-3.71, 5.8, 19.03], [-10.77, 4.91, 19.03], [-7.27, 5.35, 20.73], [-5.84, 8.03, 20.8], [-4.8, 8.45, 20.85], [-6.91, 7.6, 20.73], [-8.39, 7.96, 22.4], [-4.71, 5.54, 22.4], [-3.63, 5.94, 22.49], [-10.79, 4.84, 22.46], [-7.01, 5.65, 24.16], [-6.45, 8.12, 24.75], [-6.14, 3.71, 24.69], [-6.45, 7.9, 23.79], [-12.2, 5.36, 7.3], [-10.85, 8.04, 7.18], [-9.87, 8.59, 7.2], [0.37, 2.13, 7.19], [-1.13, 2.68, 8.82], [-9.72, 5.36, 8.94], [-8.68, 5.81, 8.92], [-0.82, 4.91, 8.93], [-12.21, 5.36, 10.63], [-10.86, 8.04, 10.58], [-9.81, 8.46, 10.58], [0.3, 2.25, 10.58], [-1.14, 2.68, 12.31], [-9.72, 5.36, 12.31], [-8.68, 5.8, 12.31], [-0.83, 4.91, 12.31], [0.0, 0.0, 13.99], [1.35, 2.68, 13.99], [-9.81, 8.48, 13.99], [0.3, 2.23, 13.99], [-1.14, 2.68, 15.67], [-9.72, 5.36, 15.67], [-8.68, 5.8, 15.67], [-0.83, 4.91, 15.67], [0.0, 0.0, 17.35], [1.35, 2.68, 17.35], [-9.81, 8.48, 17.35], [0.3, 2.23, 17.35], [-1.14, 2.68, 19.03], [-9.72, 5.36, 19.03], [-8.68, 5.8, 19.03], [-0.83, 4.91, 19.03], [-9.5, 10.67, 20.71], [-10.85, 7.99, 20.73], [-9.8, 8.44, 20.7], [0.32, 2.19, 20.73], [-1.0, 2.53, 22.53], [-9.76, 5.27, 22.54], [-8.68, 5.72, 22.57], [-0.86, 4.76, 22.52], [2.39, 4.85, 24.11], [-10.6, 7.25, 24.17], [-10.51, 8.01, 23.52], [-10.81, 6.14, 24.93], [-2.27, 5.36, 7.3], [-3.61, 2.68, 7.18], [-2.63, 3.24, 7.2], [-4.6, 2.13, 7.19], [-6.1, 2.68, 8.82], [0.21, 5.36, 8.94], [1.25, 5.81, 8.92], [-5.79, 4.91, 8.93], [-2.27, 5.36, 10.63], [-3.62, 2.68, 10.58], [-2.57, 3.11, 10.58], [-4.67, 2.25, 10.58], [-6.1, 2.68, 12.31], [0.21, 5.36, 12.31], [1.26, 5.8, 12.31], [-5.8, 4.91, 12.31], [-2.27, 5.36, 13.99], [-3.62, 2.68, 13.99], [-2.57, 3.12, 13.99], [-4.67, 2.23, 13.99], [-6.1, 2.68, 15.67], [0.21, 5.36, 15.67], [1.26, 5.8, 15.67], [-5.8, 4.91, 15.67], [-2.27, 5.36, 17.35], [-3.62, 2.68, 17.35], [-2.57, 3.12, 17.35], [-4.67, 2.23, 17.35], [-6.1, 2.68, 19.03], [0.21, 5.36, 19.03], [1.26, 5.8, 19.03], [-5.8, 4.91, 19.03], [-2.25, 5.37, 20.77], [-3.58, 2.68, 20.78], [-2.51, 3.1, 20.84], [-4.63, 2.28, 20.72], [-5.92, 2.84, 22.6], [0.16, 5.22, 22.46], [1.23, 5.66, 22.38], [-5.74, 5.12, 22.32], [-2.32, 5.41, 24.19], [-3.08, 2.02, 24.1], [-1.84, 2.03, 24.64], [-3.96, 2.05, 23.62], [-9.87, 5.61, 48.36], [2.31, 5.17, 48.33], [-8.5, 8.25, 48.77], [1.66, 3.89, 46.43], [-9.22, 6.96, 46.37], [0.35, 1.2, 46.28], [-9.87, 5.63, 44.15], [2.31, 5.2, 44.16], [-8.5, 8.31, 44.2], [1.65, 3.86, 42.0], [-9.2, 6.99, 42.0], [0.33, 1.17, 42.0], [-9.87, 5.65, 39.82], [2.32, 5.2, 39.82], [-8.49, 8.32, 39.82], [1.65, 3.86, 37.64], [-9.2, 6.99, 37.64], [0.33, 1.17, 37.64], [-9.87, 5.65, 35.45], [2.32, 5.2, 35.45], [-8.49, 8.32, 35.45], [1.65, 3.86, 33.27], [-9.2, 6.99, 33.27], [0.33, 1.17, 33.27], [-9.86, 5.62, 31.09], [2.31, 5.19, 31.11], [-8.5, 8.3, 31.07], [1.66, 3.89, 28.89], [-9.23, 6.93, 28.89], [0.34, 1.21, 28.98], [-9.96, 5.49, 26.84], [2.31, 5.08, 26.99], [-8.5, 8.12, 26.52], [-1.74, 2.04, 48.36], [-1.76, 6.96, 48.33], [-0.36, 4.68, 48.77], [-2.41, 5.68, 46.43], [-1.08, 3.39, 46.37], [-3.72, 2.99, 46.28], [-1.73, 2.06, 44.15], [-1.76, 6.98, 44.16], [-0.36, 4.74, 44.2], [-2.42, 5.65, 42.0], [-1.07, 3.41, 42.0], [-3.74, 2.96, 42.0], [-1.73, 2.07, 39.82], [-1.75, 6.99, 39.82], [-0.36, 4.75, 39.82], [-2.42, 5.65, 37.64], [-1.07, 3.41, 37.64], [-3.74, 2.96, 37.64], [-1.73, 2.07, 35.45], [-1.75, 6.99, 35.45], [-0.36, 4.75, 35.45], [-2.42, 5.65, 33.27], [-1.07, 3.41, 33.27], [-3.74, 2.96, 33.27], [-1.74, 2.06, 31.1], [-1.75, 6.98, 31.1], [-0.37, 4.73, 31.08], [-2.4, 5.67, 28.88], [-1.1, 3.37, 28.91], [-3.73, 2.99, 28.94], [-1.8, 1.86, 26.82], [-1.74, 6.86, 26.92], [-0.37, 4.52, 26.54], [-5.8, 3.82, 48.36], [-5.83, 8.74, 48.33], [-4.43, 6.47, 48.77], [-6.48, 7.46, 46.43], [-5.15, 5.17, 46.37], [-7.79, 4.78, 46.28], [-5.8, 3.85, 44.15], [-5.83, 8.77, 44.16], [-4.43, 6.52, 44.2], [-6.48, 7.43, 42.0], [-5.14, 5.2, 42.0], [-7.81, 4.75, 42.0], [-5.8, 3.86, 39.82], [-5.82, 8.77, 39.82], [-4.42, 6.53, 39.82], [-6.48, 7.43, 37.64], [-5.14, 5.2, 37.64], [-7.81, 4.75, 37.64], [-5.8, 3.86, 35.45], [-5.82, 8.77, 35.45], [-4.42, 6.53, 35.45], [-6.48, 7.43, 33.27], [-5.14, 5.2, 33.27], [-7.81, 4.75, 33.27], [-5.8, 3.85, 31.09], [-5.82, 8.77, 31.09], [-4.43, 6.52, 31.07], [-6.46, 7.47, 28.86], [-5.16, 5.16, 28.91], [-7.76, 4.78, 28.92], [-5.89, 3.59, 26.74], [-5.81, 8.68, 26.87], [-4.5, 6.29, 26.53]], "largest_force_eV_per_A": 0.059}, "notes_on_the_results": {"warnings": ["Alone, the slab of ZrCoBi has states deep in its gap, as a face that isn't fully reconstructed does. Its bare levels, the dipole and the work may therefore be far from a real surface's, and so may the line-up where the crystals hardly bond.", "The joined cell has rearranged, moving an atom of F in NaHF₂ by 2.0 Å, and another search could end elsewhere.", "The crystals have begun to react or mix, and the values include that. These atoms have lost at least half of their shortest bonds to their own crystal, and are bonded to the other: 1 F of NaHF₂ (from H to Zr)."]}, "run_times": ["structure search with the learned potential PET-MAD and D3 (231 atoms): 679 s on 16 vCPUs (Intel Xeon).", "r²SCAN+rVV10 potentials and edges of a bulk crystal in our DFT code, 2 runs (3 to 4 atoms): 4 to 6 s each on 16 vCPUs (AMD EPYC).", "HSE06 band edges of a bulk crystal in our DFT code, 2 runs (3 to 4 atoms): 9 to 12 s each on 16 vCPUs (Intel Xeon).", "r²SCAN+rVV10 relaxation of a slab in our DFT code, 3 runs (99 to 231 atoms): 73 to 1,849 s each on 16 vCPUs (Intel Xeon).", "r²SCAN+rVV10 single point of a slab in our DFT code, 3 runs (99 to 231 atoms): 93 to 642 s each on 16 vCPUs (Intel Xeon)."]}